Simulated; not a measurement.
{"formula": "Sr3W2N6", "space_group": "I4/mmm", "property": "lattice thermal conductivity", "of": {"temperature_K": 300}, "method": {"name": "harmonic phonons by finite displacements in r²SCAN", "program": "Our DFT code for the forces and phonopy 4.13 for the interpolation, with our own scripts for the force constants and sums", "known_error": "In our tests of r²SCAN, 11 of 136 crystals with a measured structure had an imaginary mode, and in 7 crystals whose lowest mode was at 20i to 73i cm⁻¹, VASP's lay within 9 cm⁻¹ of it."}, "notes": ["The electrons are smeared by 0.15 eV, which weakens any anomaly that comes from the Fermi surface.", "In a metal an imaginary mode can depend on the functional: in our test on a compound without moments, one of about 70i cm⁻¹ in r²SCAN was a real 75 in PBEsol.", "The k-points can move a metal's low modes far: in our tests a denser mesh raised one by half in one metal, and made a large imaginary one real in another.", "Wavevectors q are in the reciprocal axes of the conventional cell.", "The values leave out spin–orbit coupling."], "caution": "Some of these results are doubtful; see the notes after them.", "values": {"conductivity_W_per_m_K": null}, "structure": {"cell": {"a": 3.948, "c": 20.959}, "sites": [["Sr", "2a", 0, 0, 0], ["Sr", "4e", 0, 0, 0.1828], ["W", "4e", 0, 0, 0.3955], ["N", "4e", 0, 0, 0.3091], ["N", "8g", 0, 0.5, 0.0861]], "relaxed_in": "r²SCAN", "starting_structure": "a guess, made by putting other elements into another crystal's structure, and relaxing or resizing it with learned potentials"}, "ground_state": {"method": "r²SCAN", "program": "our DFT code", "energy_above_hull_meV_per_atom": 0, "magnetic_order": "none"}, "notes_on_the_results": {"notes": ["No conductivity was calculated, since the Boltzmann equation needs every phonon to be real.", "The imaginary modes weren't calculated again with more k-points, although too few can make one where the bands are steep.", "There are imaginary modes at 1 of the 4 wavevectors that were calculated. The lowest calculated mode is 362i cm⁻¹ at q = (1/2, 1/2, 0). It has 100% of its kinetic energy on N, and moves the atoms mostly perpendicular to c. N moves furthest. So the crystal, as calculated, would distort at 0 K.", "The remaining notes are on the crystal's structure and ground state.", "The crystal's relaxation began in space group Fmm2 with 11 atoms in the primitive cell, and ended within 0.03 Å of the higher symmetry of space group I4/mmm."]}, "run_times": {"this_property": ["Our DFT code, r²SCAN single point (11 atoms, 512 k-points): 20 s on 4 vCPUs (AMD EPYC).", "Our DFT code, r²SCAN single point, 33 runs: from 19 s (11 atoms, 512 k-points) to 46 s (22 atoms, 256 k-points) on 16 vCPUs (AMD EPYC), summing to 19 min.", "phonopy, phonon spectrum and thermal properties from given force constants (11 atoms): 2 s on 4 vCPUs (AMD EPYC).", "phonopy, phonon density of states from given force constants (11 atoms): 2 s on 4 vCPUs (AMD EPYC).", "Together these used 5.0 vCPU-hours."]}}